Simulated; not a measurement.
{"material": "R-3 Mo₃Te₄(01-12) on Fm-3m PbS(110)", "family": "metals on semiconductors and insulators", "design": {"substrate": "PbS", "film": "Mo3Te4", "fit": 1}, "method": "One abrupt interface between two stoichiometric slabs in vacuum, at 0 K, with the film strained to the substrate. Indices are on the axes of each space group's standard setting. Each crystal was relaxed beforehand in r²SCAN+rVV10 in VASP. The learned potential PET-MAD ranked its faces and endings, and with D3 chose the arrangement, and but for magnetic metals and some other magnets set the film's thinning and inner displacements and each slab's far face, which DFT holds as they are. r²SCAN+rVV10 in our DFT code (PAW, 480 eV, dipole correction) relaxed up to 6 Å on each side of the interface, and the same atoms of each slab alone, for up to three pairs of endings. The values are those of the pair with the highest work of separation less the cost of its two cuts, which is the potential's. Band edges are those of the unstrained bulk crystals in HSE06, plus any spin–orbit shift, lined up by the atoms' potentials in each slab's middle, and followed to the interface along any field there. The spin–orbit shifts of PbS are HSE06's own, on that build. They're how far the whole zone's edges move, against the mean potential, when the coupling is turned on.", "check_against_measurements": {"summary": "The barriers were compared with published measurements on 249 pairs, whatever face was measured and with a pair's two barriers related by its measured gap, and were 0.45 eV off for electrons and 0.53 for holes (root mean square), with the largest misses on wide gaps. Their differences between two substrates under one metal beat predicting none, though for electrons only narrowly without the gaps of over 5 eV, but those between two metals on one substrate didn't: they were 0.44 eV off against 0.38, though 70% of those measured at 0.2 eV or more had the right sign. The works were compared with those of 62 pairs, mostly from liquid drops on ceramics or glass and then raised by 28% (the median by which the solid metals' calculated surface energies exceed their liquids' measured surface tensions), and were 0.76 J/m² too high on average, most of all on nitrides, SiC and diamond, and their differences were worse than predicting none (1.04 against 0.54 J/m²). The dipole is unchecked. Where two metals' barriers were calculated to differ by 0.65 eV or more, the measured difference was typically a third of that, so a ranking of metals is the calculation's, and may not hold in real contacts. The 25 electron barriers that were calculated at 0.6 eV or less, with 1.5 eV or more for holes, were 0.5 eV too low on average. About a fifth of the library was added after this comparison: most of its magnets, ordered alloys and semimetals, every crystal of over 24 atoms, and those with Pr, Nd or a noble gas. Eleven electron barriers with those metals, seven of them Cr's, were then 0.77 eV off, or 0.43 without Cr on BN, which was 2.2 eV too low. Three more were stopped unfinished.", "properties": {"electron barrier": {"bar": "missed, with an error in a change of substrate of 0.63 eV, against a bar of 0.40 and 1.31 for predicting no change", "least_change_taken_as_resolved": "0.65 eV"}, "hole barrier": {"bar": "missed, with an error in a change of substrate of 0.80 eV, against a bar of 0.40 and 1.71 for predicting no change", "least_change_taken_as_resolved": "0.8 eV"}}, "failed": {"a barrier's change between two metals on one substrate": "an error of 0.44 eV, against a bar of 0.40 and 0.38 for predicting no change", "work of separation": "an error in a change of 1.04 J/m², against a bar of 0.45 and 0.54 for predicting no change"}}, "known_limit": "Against measurements of liquid metals on crystals with a gap, this method's works of separation did worse than predicting no change. They are those of ideal, clean faces, and can be many times the measured ones, above all on diamond, SiC and nitrides. Our DFT code often warns that a k-mesh, which is shifted off Γ, lacks the crystal's symmetry. For 107 bulk crystals with that warning, the HSE06 gaps were within 0.1 eV of VASP's. Its effect on the slabs is untested.", "warnings": ["Nothing tests how far the two crystals would react in time, or whether this interface could be grown. Other faces, endings or oxygen contents can give very different values."], "caution": "Some of these results are doubtful; see the notes after them.", "substrate": {"formula": "PbS", "space_group": "Fm-3m", "lattice_lengths_A": [5.944, 5.944, 5.944], "face": "(110)", "cells_in_the_ending": 1, "outer_planes_before_relaxing": "PbS, PbS at 2.1 Å", "on_the_relaxed_bare_face": "each element's outermost atom lies at a depth of 0.0 Å for Pb and 0.1 Å for S", "hse06_gap_eV": 0.3, "r2scan_rvv10_gap_without_spin_orbit_coupling_eV": 0.59, "spin_orbit_coupling_included": true, "bare_ionisation_energy_eV": 4.57, "bare_electron_affinity_eV": 4.26}, "film": {"formula": "Mo3Te4", "space_group": "R-3", "lattice_lengths_A": [10.278, 10.278, 11.773], "face": "(01-12)", "cells_in_the_ending": 1, "outer_planes_before_relaxing": "Te, Te at 0.4 Å, Mo at 1.2 Å, Mo at 1.8 Å (the cut goes through a plane of Te₂, and leaves it partly filled, with Te)", "on_the_relaxed_bare_face": "each element's outermost atom lies at a depth of 0.0 Å for Te and 1.2 Å for Mo", "note": "The lattice lengths are the unstrained crystal's, and the bare levels the strained film's.", "bare_work_function_eV": 5.29}, "fit": "1 cell of Mo₃Te₄(01-12) on 3 of PbS(110), with [01-1-1] along [1-1-2], in 75.0 Å² and 108 atoms; the film is strained by +2.3% and +0.2% in the plane and −0.4% along its normal", "values": {"electron_barrier_eV": 0.2, "hole_barrier_eV": 0.11, "work_of_separation_J_per_m2": 0.42, "shortest_distance_across_A": 2.66, "interface_dipole_eV": 0.83}, "standard_errors": {"electron_barrier_eV": 0.2, "hole_barrier_eV": 0.2, "interface_dipole_eV": 0.2}, "definitions": {"electron_barrier_eV": "The substrate's conduction edge less the Fermi level.", "hole_barrier_eV": "The Fermi level less the substrate's valence edge.", "work_of_separation_J_per_m2": "The energy to part the interface into two relaxed slabs, with the film still strained.", "shortest_distance_across_A": "The shortest distance between an atom of the substrate and one of the film.", "interface_dipole_eV": "How far joining raises the film's levels against the substrate's, from where a common vacuum level puts them.", "standard_errors": "Rough allowances for tied endings, a field in a slab, charge in r²SCAN's bands or a semimetal's gap on the k-mesh. They aren't statistical, and leave out the method's own error."}, "search": ["the learned potential PET-MAD, with D3's dispersion, relaxed 32 placings, and has a work of separation of 0.51 J/m² for this one", "PbS ends, before relaxing and in one cell of its face, in PbS, PbS at 2.1 Å", "Mo₃Te₄ ends, before relaxing and in one cell of its face, in Te, Te at 0.4 Å, Mo at 1.2 Å, Mo at 1.8 Å (the cut goes through a plane of Te₂, and leaves it partly filled, with Te)"], "other_endings": [], "bonding": "shortest distance across 2.66 Å (Mo–S, the film's atom first); contacts within 1.17 times their covalent radii and 0.7 Å of both atoms' shortest: Mo–S 1.3 per nm² at 2.66 Å, Te–Pb 2.7 per nm² at 3.09–3.22 Å", "structure": {"cell_A": [[4.203, 5.944, 0.0], [-8.407, 5.944, 0.0], [0.0, 0.0, 51.2]], "symbols": "Pb S Pb S Pb S Pb S Pb S Pb S Pb S Pb S Pb S Pb S Pb S Pb S Pb S Pb S Pb S Pb S Pb S Pb S Pb S Pb S Pb S Pb S Pb S Pb S Pb S Pb S Pb S Pb S Pb S Pb S Pb S Pb S Pb S Te Te Mo Mo Te Te Mo Mo Te Te Mo Mo Te Te Te Te Mo Mo Te Te Mo Mo Te Te Mo Mo Te Te Te Te Mo Mo Te Te Mo Mo Te Te Mo Mo Te Te", "substrate_atoms": 66, "positions_from_the_learned_potential_A": [[-4.2, 6.17, 6.56], [-4.21, 8.83, 6.64], [-2.1, 8.96, 8.48], [-2.1, 5.98, 8.41], [-4.2, 6.03, 10.78], [-4.2, 8.81, 10.81], [-2.1, 8.92, 12.8], [-2.1, 5.94, 12.8], [-4.2, 5.94, 14.9], [-4.2, 8.92, 14.9], [-2.1, 8.92, 17.01], [-2.1, 5.94, 17.01], [-4.2, 5.94, 19.11], [-4.2, 8.92, 19.11], [-2.1, 8.92, 21.21], [-2.1, 5.94, 21.21], [-4.23, 5.92, 23.29], [-4.26, 8.95, 23.2], [-2.16, 8.93, 25.5], [-2.3, 5.91, 25.48], [-4.23, 5.81, 27.51], [-4.17, 9.0, 27.42], [0.0, 0.22, 6.56], [-0.0, 2.88, 6.64], [2.1, 3.02, 8.48], [-6.3, 5.98, 8.41], [-0.0, 0.08, 10.78], [0.0, 2.87, 10.81], [2.1, 2.97, 12.8], [-6.3, 5.94, 12.8], [0.0, 0.0, 14.9], [-0.0, 2.97, 14.9], [-6.3, 8.92, 17.01], [-6.3, 5.94, 17.01], [0.0, 0.0, 19.11], [-0.0, 2.97, 19.11], [2.1, 2.97, 21.21], [-6.3, 5.94, 21.21], [-8.39, 5.95, 23.32], [-0.01, 3.03, 23.22], [-6.21, 8.9, 25.61], [-6.32, 5.96, 25.5], [-4.18, 11.75, 27.53], [0.18, 3.04, 27.68], [0.0, 6.17, 6.56], [-0.0, 8.83, 6.64], [-2.1, 3.02, 8.48], [2.1, 5.98, 8.41], [-0.0, 6.03, 10.78], [0.0, 8.81, 10.81], [-2.1, 2.97, 12.8], [2.1, 5.94, 12.8], [-0.0, 5.94, 14.9], [-4.2, 2.97, 14.9], [-2.1, 2.97, 17.01], [2.1, 5.94, 17.01], [-0.0, 5.94, 19.11], [-4.2, 2.97, 19.11], [-2.1, 2.97, 21.21], [2.1, 5.94, 21.21], [0.03, 5.88, 23.22], [-4.12, 3.0, 23.26], [-2.19, 2.94, 25.54], [2.26, 5.94, 25.45], [-0.05, 5.74, 27.23], [-4.32, 3.09, 27.31], [-0.65, 3.64, 44.64], [2.66, 5.78, 44.21], [-2.62, 2.2, 43.36], [-0.16, 1.73, 42.76], [-3.88, 4.5, 42.55], [-0.64, 6.82, 42.34], [-1.23, 3.98, 41.97], [2.0, 6.22, 41.57], [1.46, 3.37, 41.23], [-3.69, 11.51, 41.11], [-3.21, 2.59, 40.72], [-0.71, 1.98, 40.13], [-4.55, 6.98, 39.76], [-1.43, 9.04, 39.35], [-1.66, 4.48, 39.31], [1.46, 6.53, 38.9], [-6.59, 5.59, 38.56], [-4.1, 4.99, 37.93], [0.6, 2.0, 37.61], [-4.56, 10.15, 37.52], [-5.16, 7.31, 37.11], [-1.94, 9.51, 36.73], [-2.55, 6.67, 36.31], [-3.5, 2.94, 36.22], [-7.21, 5.89, 35.91], [-4.72, 5.3, 35.28], [-0.09, 4.33, 34.88], [3.05, 6.43, 34.45], [-5.69, 7.79, 34.47], [-2.55, 9.86, 34.06], [-2.15, 2.96, 33.69], [0.37, 2.42, 32.94], [-3.42, 5.35, 32.8], [-0.12, 7.51, 32.68], [-0.72, 4.7, 32.26], [2.6, 6.96, 31.85], [1.86, 4.16, 31.34], [-7.43, 6.54, 30.95], [-2.83, 3.25, 31.14], [-0.4, 2.93, 30.24], [-1.75, 5.43, 29.79], [1.8, 7.23, 29.31]], "relaxed_positions_A": [[-4.2, 6.17, 6.56], [-4.21, 8.83, 6.64], [-2.1, 8.96, 8.48], [-2.1, 5.98, 8.41], [-4.2, 6.03, 10.78], [-4.2, 8.81, 10.81], [-2.1, 8.92, 12.8], [-2.1, 5.94, 12.8], [-4.2, 5.94, 14.9], [-4.2, 8.92, 14.9], [-2.1, 8.92, 17.01], [-2.1, 5.94, 17.01], [-4.2, 5.94, 19.11], [-4.2, 8.92, 19.11], [-2.1, 8.92, 21.21], [-2.1, 5.94, 21.21], [-4.22, 5.87, 23.26], [-4.25, 8.96, 23.23], [-2.16, 8.84, 25.48], [-2.27, 5.87, 25.5], [-4.26, 5.79, 27.46], [-4.18, 8.92, 27.38], [0.0, 0.22, 6.56], [-0.0, 2.88, 6.64], [2.1, 3.02, 8.48], [-6.3, 5.98, 8.41], [-0.0, 0.08, 10.78], [0.0, 2.87, 10.81], [2.1, 2.97, 12.8], [-6.3, 5.94, 12.8], [0.0, 0.0, 14.9], [0.0, 2.97, 14.9], [-6.3, 8.92, 17.01], [-6.3, 5.94, 17.01], [0.0, 0.0, 19.11], [0.0, 2.97, 19.11], [2.1, 2.97, 21.21], [-6.3, 5.94, 21.21], [-8.4, 5.91, 23.26], [-0.02, 3.03, 23.24], [-6.22, 8.82, 25.56], [-6.31, 5.9, 25.48], [-4.17, 11.68, 27.45], [0.16, 2.94, 27.65], [0.0, 6.17, 6.56], [-0.0, 8.83, 6.64], [-2.1, 3.02, 8.48], [2.1, 5.98, 8.41], [-0.0, 6.03, 10.78], [0.0, 8.81, 10.81], [-2.1, 2.97, 12.8], [2.1, 5.94, 12.8], [0.0, 5.94, 14.9], [-4.2, 2.97, 14.9], [-2.1, 2.97, 17.01], [2.1, 5.94, 17.01], [0.0, 5.94, 19.11], [-4.2, 2.97, 19.11], [-2.1, 2.97, 21.21], [2.1, 5.94, 21.21], [0.01, 5.85, 23.2], [-4.14, 2.99, 23.27], [-2.19, 2.88, 25.52], [2.26, 5.89, 25.43], [0.0, 5.65, 27.18], [-4.33, 3.04, 27.33], [-0.59, 3.75, 44.67], [2.72, 5.88, 44.24], [-2.57, 2.31, 43.39], [-0.1, 1.83, 42.79], [-3.82, 4.6, 42.58], [-0.58, 6.92, 42.37], [-1.18, 4.08, 42.0], [2.05, 6.33, 41.6], [1.52, 3.47, 41.26], [-3.64, 11.61, 41.14], [-3.16, 2.69, 40.75], [-0.66, 2.08, 40.16], [-4.49, 7.08, 39.79], [-1.38, 9.14, 39.39], [-1.6, 4.58, 39.34], [1.51, 6.64, 38.93], [-6.53, 5.69, 38.59], [-4.04, 5.1, 37.96], [0.65, 2.1, 37.65], [-4.5, 10.25, 37.55], [-5.11, 7.41, 37.14], [-1.89, 9.62, 36.76], [-2.49, 6.78, 36.34], [-3.44, 3.04, 36.25], [-7.15, 5.99, 35.94], [-4.66, 5.4, 35.31], [-0.09, 4.38, 34.83], [3.08, 6.5, 34.46], [-5.67, 7.88, 34.5], [-2.49, 9.94, 34.12], [-2.17, 3.01, 33.66], [0.37, 2.43, 32.95], [-3.44, 5.37, 32.77], [-0.14, 7.58, 32.64], [-0.75, 4.75, 32.22], [2.57, 7.01, 31.86], [1.83, 4.2, 31.29], [-7.45, 6.51, 30.99], [-2.85, 3.3, 31.09], [-0.37, 2.9, 30.26], [-1.7, 5.38, 29.75], [1.8, 7.27, 29.3]], "largest_force_eV_per_A": 0.049}, "notes_on_the_results": {"warnings": ["Spin–orbit coupling may close or invert PbS's gap, so its edges may be out by a few tenths of an eV.", "The Fermi level has reached r²SCAN's own valence band, whose carriers hold it back, so the barriers are less sure. The edges are read just behind the relaxed atoms.", "The comparison with measurements had no search of the whole zone, and took every spin–orbit shift from r²SCAN, so it doesn't test how the edges of PbS are found here."]}, "run_times": ["structure search with the learned potential PET-MAD and D3 (108 atoms): 220 s on 16 vCPUs (AMD EPYC).", "r²SCAN+rVV10 potentials and edges of a bulk crystal in our DFT code (2 atoms): 5 s on 16 vCPUs (AMD EPYC).", "HSE06 band edges of a bulk crystal in our DFT code (2 atoms): 8 s on 16 vCPUs (AMD EPYC).", "r²SCAN+rVV10 relaxation of a slab in our DFT code, 3 runs (42 to 108 atoms): 41 to 221 s each on 16 vCPUs (AMD EPYC, Intel Xeon).", "r²SCAN+rVV10 single point of a slab in our DFT code (108 atoms): 134 s on 60 vCPUs (AMD EPYC).", "r²SCAN+rVV10 single point of a slab in our DFT code, 2 runs (42 to 66 atoms): 49 to 137 s each on 16 vCPUs (AMD EPYC, Intel Xeon).", "HSE06 band edges of PbS, at listed points and over the zone, in our DFT code (2 atoms): 9 s on 16 vCPUs (AMD EPYC).", "HSE06 band edges of PbS over the zone, without and with spin–orbit coupling, each started from r²SCAN, in our DFT code (2 atoms): 54 s on 16 vCPUs (Intel Xeon)."]}